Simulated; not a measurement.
{"formula": "Sc5Ti5Sn6", "space_group": "Amm2", "property": "magnetic ordering temperature, exchange couplings and magnons", "method": {"name": "r²SCAN linear response, with a classical Monte Carlo", "program": "The DFT code and UppASD 6.0.2"}, "notes": ["The spins are turned slightly, with all the electrons free to relax, and the energy is mapped on E = −Σ J e·e over pairs of unit vectors, so a positive J favours parallel spins.", "The model leaves out anisotropy, which can hold a collinear order against a small gain.", "The Curie–Weiss temperature is much rougher than an ordering temperature, and can have the wrong sign where couplings compete.", "A coupling's neighbours are the number of such pairs that an atom of its first site has, on average.", "An element's sites are numbered as they come in the structure.", "The values leave out spin–orbit coupling.", "The remaining notes are on the crystal's structure and ground state.", "r²SCAN can give a metal moments that are too large, or that the real one lacks, and can choose the wrong order."], "caution": "Some of these results are doubtful; see the notes after them.", "structure": {"cell": {"a": 5.703, "b": 14.241, "c": 8.309}, "sites": [["Sc", "2a", 0, 0, 0], ["Sc", "4d", 0, 0.1188, 0.3645], ["Sc", "4e", 0.5, 0.1198, 0.1268], ["Ti", "2b", 0.5, 0, 0.4928], ["Ti", "8f", 0.2512, 0.1672, 0.7455], ["Sn", "2a", 0, 0, 0.6412], ["Sn", "2b", 0.5, 0, 0.8457], ["Sn", "4d", 0, 0.1992, 0.0463], ["Sn", "4e", 0.5, 0.1952, 0.4455]], "relaxed_in": "r²SCAN", "starting_structure": "a guess, made by putting other elements into another crystal's structure, and relaxing or resizing it with learned potentials"}, "values": {"curie_temperature_K": null, "mean_field_temperature_K": 277, "curie_weiss_temperature_K": 271, "model_keeps_the_order": false, "magnon_bandwidth_meV": null, "mean_spins_with_what_they_induce_μB": {"Ti1": 0.42, "Ti2": 1.23}, "chief_couplings": [{"pair": "Ti2–Ti2", "distance_Å": 2.84, "neighbours": 1, "J_meV": 21.9}, {"pair": "Ti2–Ti2", "distance_Å": 2.87, "neighbours": 1, "J_meV": 13.3}, {"pair": "Ti2–Ti2", "distance_Å": 4.78, "neighbours": 2, "J_meV": 4.7}, {"pair": "Ti2–Ti2", "distance_Å": 5.56, "neighbours": 6, "J_meV": {"from": 2.1, "to": 3.5}}, {"pair": "Ti2–Ti2", "distance_Å": 5.7, "neighbours": 2, "J_meV": -3.9}, {"pair": "Ti1–Ti2", "distance_Å": 3.48, "neighbours": 4, "J_meV": -1.1}, {"pair": "Ti1–Ti2", "distance_Å": 5.36, "neighbours": 4, "J_meV": 3.6}, {"pair": "Ti1–Ti2", "distance_Å": 6.8, "neighbours": 4, "J_meV": -2.7}]}, "ground_state": {"method": "r²SCAN", "program": "dft", "energy_above_hull_meV_per_atom": 6, "magnetic_order": "ferromagnetic"}, "notes_on_the_results": {"notes": ["In this calculation it is a metal. The moments on Sc2 (0.11 μB) and Sc3 (0.11 μB) count as induced, and not as spins. Induced moments are by Hirshfeld's partitioning. The spins of Ti1 are given the atoms' own moments, by Hirshfeld's partitioning, since the DFT code's figure for the moment that turns with each is much smaller, or of the other sign. The magnons depend on that choice, and are rough.", "All of one atom's couplings add up to: Ti1 +2.31, Ti2 +72.3 meV. The model fades them out between 12 and 24 Å, and each sum is of the faded ones, though the chief couplings are given whole.", "Cooled in UppASD, the model ends in a spiral or canted state, 0.13 meV per spin below this order. That gain is 0.4% of the cooled state's energy. In that state the Ti1–Ti2 pairs at 5.36 Å that are parallel in this order have a mean cosine of +0.58, and the Ti1–Ti2 pairs at 6.80 Å that are parallel in this order have a mean cosine of +0.42.", "In a classical Monte Carlo (UppASD) the cooled state orders at 208 K, against 277 K in mean field. Since that state isn't the collinear order that was calculated, only the mean-field figure, which is nearly the same for both, is given as a value.", "The response is on a k-mesh of 324 points, with a smearing of 0.1 eV.", "A metal's distant couplings converge slowly. In our test on 142 metals of up to 16 atoms, by the force theorem, a k-mesh 1.5 times as fine, with the couplings faded out by 36 Å, changed the mean-field temperature by a median 1%. It changed those stiffnesses and magnon speeds that we would give as values by a median 3%, and one in ten by over 14%, and it reversed the order's stability against small turns in 9 of the metals."]}, "run_times": {"this_property": ["r²SCAN single point (16 atoms, 48 k-points, spin-polarised, light settings): 35 s on 4 vCPUs (AMD EPYC).", "r²SCAN single point with exchange couplings (16 atoms, 324 k-points, spin-polarised): 22 min on 60 vCPUs (Intel Xeon).", "UppASD, classical Heisenberg Monte Carlo temperature scan with the model's ground state (5 spins and 2,145 couplings per cell, supercells of some thousands of spins): 8.7 min on 2 vCPUs (AMD EPYC).", "Together these used 22 vCPU-hours."]}}